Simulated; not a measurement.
{"reaction": "Ru(C2H5)Cp(CO)2 + HI → RuCpI(CO)2 + C2H6", "what": "Protolysis in the gas: the I of HI takes the place of C2H5 on Ru, and that leaves with its H.", "abbreviations": {"Cp": "cyclopentadienyl, C5H5"}, "about": "One reaction of two uncharged molecules in the gas. The first is a precursor for atomic layer or chemical vapour deposition, a fragment of one or the product of its earlier exchanges, and the other a co-reactant, etchant, by-product or radical that it may meet. Such reactions run where doses overlap, and are only analogues of those on a surface. The reaction was listed by rule, so the same pair may react faster in another way, and its molecules may never have been made. Each is taken as a monomer, though some, such as BH3 and many of Al's, dimerise. Formulas show which atoms are joined, and no multiple bonds.", "method": {"program": "PySCF 2.15.1, in Gaussian basis sets with density fitting. Elements beyond Kr have scalar-relativistic core potentials, and lighter ones no relativity.", "search": "The learned potential OrbMol-v2 searched each molecule's shapes, conformers and spins. It sought the path from random guesses with the bonds half made, and by drawing the free molecules together, and followed each saddle down on both sides. Isomers of one complex are taken to interconvert freely.", "structures": "The lowest few forms of each molecule and the lowest path's saddles were relaxed in ωB97X-D3(BJ), in def2-TZVP with def2-SVP on C and H. So were that path's intermediates, and the reactants' complex and the deepest one where the potential binds them by over 34 kJ/mol, in one whole spin. That functional also gave the harmonic vibrations (by finite differences), the dipoles, the Mayer bond orders and the Hirshfeld charges, whose free atoms are spherical, spin-restricted Hartree–Fock ones.", "energies": "Single points on those structures in def2-TZVPD, with no counterpoise correction. ωB97M-V is the main method, and each molecule has the spin that is lowest in it. Open shells are unrestricted, and so is a singlet saddle, pair's complex or molecule with a partly filled d shell, where ωB97X-D3(BJ) finds that lower. Those states were tested for stability only in that functional, from which the others start. The d⁰ molecules of Cr, Ru and Os were tested too, unless a doubt says otherwise, but are taken as open shells only where all four functionals prefer that by 8 kJ/mol or more, since exact exchange favours it. Other singlet molecules are restricted and untested. r²SCAN has no exact exchange, and usually puts barriers too low. Spin–orbit coupling is left out, but for the levels of free O, OH and halogen atoms, which are from separate first-order PBE0 runs in our DFT code.", "thermal_terms": "Ideal gases at 1 bar, of rigid rotors with unscaled harmonic vibrations, each in one conformer. The entropy of modes under about 100 cm⁻¹ is damped by Grimme's formula. All the methods share these terms.", "rates": "Transition-state theory from the free reactants over each saddle, with Eckart's tunnelling. That is in series with their meeting, as hard spheres 5 Å across, and with the products' parting, by detailed balance with such a meeting (or for a single product, with its falling apart at kT/h). They're forward rates, in the limit of high pressure, with any complex in a steady state. An error of 10 kJ/mol changes one eightfold at 300 °C. The shared entropies' error can be tenfold too, and isn't in the spread."}, "known_errors": ["Against measurements on small molecules, ωB97M-V missed three of our five marks. Its reaction enthalpies are off by 7 kJ/mol on average (8%) in 27 cases with no transition metal, which passed, and by 20 (24%) in 14 with one, which missed. Its 16 rates of abstraction are off threefold on average, which passed. Its 12 other rates are off twentyfold, and their changes between like cases by 106%, which missed. The worst are its only two of transition metals: Ti(NMe2)4 with NH3 is ten million times too slow, for no known reason, and Fe(CO)4 with H2, which changes spin, 20,000 times too fast. Its 20 activation energies are off by 7 kJ/mol (42%), which missed. In that order CCSD(T), which lacks that Ti case, is off by 6%, 16%, elevenfold, eightfold and 21%. Four more cases have no calculated rate. Nearly all the rates are of silanes and germanes, and none is of Mo, W, Ru, Rh or Ir, nor of an exchange between centres, a silylation, an addition to an oxo or a transfer of O.", "In 47 random cases with a rate, most of them small, a separate search from other random starts gave one over ten times higher in 1 (2%), by 300,000 times, and over ten times lower in 2.", "DFT refines only the potential's lowest saddle for a stage, unless that fails. "], "molecules": {"Ru(C2H5)Cp(CO)2": {"spin": "singlet", "reacting_bonds": ["Ru–C 2.13 Å, order 0.91"], "charges_e": ["Ru +0.33"], "dipole_D": 2.94, "symmetry_number": 1}, "HI": {"spin": "singlet", "reacting_bonds": ["H–I 1.61 Å, order 0.99"], "dipole_D": 0.51, "symmetry_number": 1}, "RuCpI(CO)2": {"spin": "singlet", "reacting_bonds": ["Ru–I 2.65 Å, order 0.92"], "charges_e": ["Ru +0.29"], "dipole_D": 5.83, "symmetry_number": 1}, "C2H6": {"spin": "singlet", "reacting_bonds": ["H–C 1.10 Å, order 0.98"], "dipole_D": 0.0, "symmetry_number": 6}}, "reaction_enthalpy_at_298_K_kJ_mol": {"ωB97M-V": -145.7, "PW6B95-D3(BJ)": -149.9, "PBE0-D3(BJ)": -144.8, "r²SCAN-D4": -134.7, "range": "15.2 kJ/mol, 11% of their mean size", "signs": "agree"}, "of_which_zero_point_kJ_mol": 11.6, "reaction_entropy_at_298_K_J_mol_K": 5.4, "ωB97M-V_reaction_free_energy_at_1_bar_kJ_mol": {"100 °C": -147.6, "200 °C": -147.7, "300 °C": -147.6, "400 °C": -147.3}, "paths": [{"whole_spin": "singlet", "tries": 184, "path": "The lowest found. A lower one may exist.", "stages": [{"saddle_between": "the reactants' complex and the products' complex, by descents on the potential, whose saddle is like this one", "imaginary_mode_cm-1": "1241i", "enthalpy_over_the_free_reactants_at_298_K_kJ_mol": {"ωB97M-V": 60.5, "PW6B95-D3(BJ)": 59.0, "PBE0-D3(BJ)": 49.0, "r²SCAN-D4": 53.3, "range": "11.5 kJ/mol, 21% of their mean size", "signs": "agree"}, "of_which_zero_point_kJ_mol": -0.4, "entropy_at_298_K_J_mol_K": -150.7, "parting": ["Ru–C 2.28 Å, order 0.65", "H–I 2.03 Å, order 0.55"], "forming": ["Ru–I 3.71 Å, order 0.08", "H–C 1.50 Å, order 0.24"], "other_bonds_between_the_two": ["Ru–H 1.95 Å, order 0.19"], "charge_on_the_first_reactants_atoms_e": 0.37, "structure_Å": "Ru 0.00 0.00 0.00; C -1.33 0.46 -1.79; H -0.87 1.44 -1.94; H -2.40 0.67 -1.64; C -1.15 -0.43 -3.02; H -1.67 0.00 -3.89; H -0.09 -0.55 -3.29; H -1.58 -1.43 -2.84; C -0.33 1.88 1.15; H -0.42 2.86 0.70; C 0.88 1.26 1.61; H 1.88 1.69 1.54; C 0.56 -0.01 2.15; H 1.27 -0.72 2.59; C -0.87 -0.19 2.06; H -1.44 -1.06 2.36; C -1.40 0.97 1.45; H -2.45 1.11 1.19; C 0.20 -1.86 -0.37; O 0.36 -2.97 -0.54; C 1.38 0.41 -1.21; O 2.25 0.70 -1.90; I -3.27 -1.75 -0.22; H -1.74 -0.51 -0.72"}]}], "rates": {"°C": [100, 200, 300, 400], "log10_rate_constant_cm3_per_molecule_and_s": {"ωB97M-V": [-22.3, -20.6, -19.4, -18.5], "PW6B95-D3(BJ)": [-22.1, -20.4, -19.3, -18.4], "PBE0-D3(BJ)": [-20.7, -19.3, -18.4, -17.6], "r²SCAN-D4": [-21.3, -19.8, -18.8, -18.0], "range": [1.6, 1.3, 1.0, 0.9]}, "ωB97M-V_log10_chance_per_collision": [-12.7, -11.0, -9.9, -9.1], "ωB97M-V_limited_at_300_°C_by": "a saddle", "ωB97M-V_tunnelling_factor_at_the_highest_saddle": [3.1, 1.9, 1.5, 1.4]}, "run_times": ["search over shapes, conformers and spins, with the learned potential OrbMol-v2, 4 runs (2 to 22 atoms): 7 to 219 s each on 4 vCPUs (AMD EPYC, Intel Xeon).", "ωB97X-D3(BJ) relaxations and vibrations, and single points in four functionals, in PySCF, 2 runs (16 to 22 atoms): 2,724 to 4,046 s each on 8 vCPUs (AMD EPYC).", "ωB97X-D3(BJ) relaxations and vibrations, and single points in four functionals, in PySCF, 2 runs (2 to 8 atoms): 11 to 34 s each on 4 vCPUs (AMD EPYC).", "search for a reaction's path, with the learned potential OrbMol-v2, 2 runs (24 atoms): 1,113 to 1,562 s each on 16 vCPUs (AMD EPYC).", "ωB97X-D3(BJ) saddle search and vibrations, and single points in four functionals, in PySCF (24 atoms): 2,521 s on 16 vCPUs (AMD EPYC)."]}